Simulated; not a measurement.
{"formula": "BeAl2Se4", "space_group": "I-4", "property": "effective masses", "method": {"name": "r²SCAN without spin–orbit coupling or phonons, as the bare bands' conductivity masses, averaged over each edge's carriers at 300 K", "program": "The DFT code and BoltzTraP2 26.3.1", "known_error": "In our tests against HSE06 with spin–orbit coupling, r²SCAN's mean masses were 8% off for the electrons of 12 semiconductors and 13% off for the holes of nine, which were mostly too light."}, "notes": ["A carrier's mass is the harmonic mean over directions.", "The distance to the next band is the least at one k-point, among the states within 0.1 eV of the edge.", "Coordinates of k are in the reciprocal axes of the conventional cell.", "The remaining notes are on the crystal's structure and ground state.", "The gap in r²SCAN is typically 20 to 30% too narrow, by our tests."], "values": {"electron_mass_mₑ": 0.4, "electron_masses_by_direction_mₑ": {"in the ab plane": 0.32, "along c": 0.79}, "electron_density_of_states_mass_mₑ": 0.46, "effective_density_of_conduction_states_at_300_K_per_cm3": 7.7e+18, "conduction_bottom_at": "Γ", "distance_to_the_next_conduction_band_eV": 0.0, "hole_mass_mₑ": 0.88, "hole_masses_by_direction_mₑ": {"in the ab plane": 0.76, "along c": 1.3}, "hole_density_of_states_mass_mₑ": 4.4, "effective_density_of_valence_states_at_300_K_per_cm3": 2.3e+20, "valence_top_at": "near k = (0.13, 0.13, 0)", "distance_to_the_next_valence_band_eV": 0.0}, "structure": {"cell": {"a": 5.381, "c": 10.84}, "sites": [["Be", "2a", 0, 0, 0], ["Al", "2b", 0, 0, 0.5], ["Al", "2c", 0, 0.5, 0.25], ["Se", "8g", 0.2293, 0.2483, 0.8749]], "relaxed_in": "r²SCAN", "starting_structure": "a guess, made by putting other elements into another crystal's structure, and relaxing or resizing it with learned potentials"}, "ground_state": {"method": "r²SCAN", "program": "dft", "energy_above_hull_meV_per_atom": 0, "magnetic_order": "none"}, "notes_on_the_results": {"notes": ["The valence band comes within 0.02 eV of its top at Γ too."]}, "run_times": {"this_property": ["r²SCAN single point with band energies, 3 runs (7 atoms, 75 k-points): from 4 s (bands at 1 k-point) to 11 s (bands at 99 k-points) on 4 vCPUs, summing to 22 s.", "r²SCAN single point with band energies, 4 runs (7 atoms, 75 k-points): from 6 s (bands at 320 k-points) to 15 s (bands at 291 k-points) on 16 vCPUs, summing to 48 s.", "BoltzTraP2, band interpolation and Boltzmann transport (7 atoms, 5 bands, 691 irreducible k-points): 29 s on 4 vCPUs (AMD EPYC).", "Together these used 16 vCPU-minutes."]}}